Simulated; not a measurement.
{"material": "Fddd TiSi₂(001) on I-4 InPS₄(100)", "family": "metals on semiconductors and insulators", "design": {"substrate": "InPS4", "film": "TiSi2", "fit": 1}, "method": "One abrupt interface between two stoichiometric slabs in vacuum, at 0 K, with the film strained to the substrate. Indices are on the axes of each space group's standard setting. Each crystal was relaxed beforehand in r²SCAN+rVV10 in VASP. The learned potential PET-MAD ranked its faces and endings, and with D3 chose the arrangement, and but for magnetic metals and some other magnets set the film's thinning and inner displacements and each slab's far face, which DFT holds as they are. r²SCAN+rVV10 in our DFT code (PAW, 480 eV, dipole correction) relaxed up to 6 Å on each side of the interface, and the same atoms of each slab alone, for up to three pairs of endings. The values are those of the pair with the highest work of separation less the cost of its two cuts, which is the potential's less what the bare slabs gain in DFT. Band edges are those of the unstrained bulk crystals in HSE06, plus any spin–orbit shift from r²SCAN in VASP, lined up by the atoms' potentials in each slab's middle, and followed to the interface along any field there.", "check_against_measurements": {"summary": "The barriers were compared with published measurements on 249 pairs, whatever face was measured and with a pair's two barriers related by its measured gap, and were 0.45 eV off for electrons and 0.53 for holes (root mean square), with the largest misses on wide gaps. Their differences between two substrates under one metal beat predicting none, though for electrons only narrowly without the gaps of over 5 eV, but those between two metals on one substrate didn't: they were 0.44 eV off against 0.38, though 70% of those measured at 0.2 eV or more had the right sign. The works were compared with those of 62 pairs, mostly from liquid drops on ceramics or glass and then raised by 28% (the median by which the solid metals' calculated surface energies exceed their liquids' measured surface tensions), and were 0.76 J/m² too high on average, most of all on nitrides, SiC and diamond, and their differences were worse than predicting none (1.04 against 0.54 J/m²). The dipole is unchecked. Where two metals' barriers were calculated to differ by 0.65 eV or more, the measured difference was typically a third of that, so a ranking of metals is the calculation's, and may not hold in real contacts. The 25 electron barriers that were calculated at 0.6 eV or less, with 1.5 eV or more for holes, were 0.5 eV too low on average. About a fifth of the library was added after this comparison: most of its magnets, ordered alloys and semimetals, every crystal of over 24 atoms, and those with Pr, Nd or a noble gas. Eleven electron barriers with those metals, seven of them Cr's, were then 0.77 eV off, or 0.43 without Cr on BN, which was 2.2 eV too low. Three more were stopped unfinished.", "properties": {"electron barrier": {"bar": "missed, with an error in a change of substrate of 0.63 eV, against a bar of 0.40 and 1.31 for predicting no change", "least_change_taken_as_resolved": "0.65 eV"}, "hole barrier": {"bar": "missed, with an error in a change of substrate of 0.80 eV, against a bar of 0.40 and 1.71 for predicting no change", "least_change_taken_as_resolved": "0.8 eV"}}, "failed": {"a barrier's change between two metals on one substrate": "an error of 0.44 eV, against a bar of 0.40 and 0.38 for predicting no change", "work of separation": "an error in a change of 1.04 J/m², against a bar of 0.45 and 0.54 for predicting no change"}}, "known_limit": "Against measurements of liquid metals on crystals with a gap, this method's works of separation did worse than predicting no change. They are those of ideal, clean faces, and can be many times the measured ones, above all on diamond, SiC and nitrides. Our DFT code often warns that a k-mesh, which is shifted off Γ, lacks the crystal's symmetry. For 107 bulk crystals with that warning, the HSE06 gaps were within 0.1 eV of VASP's. Its effect on the slabs is untested.", "warnings": ["Nothing tests how far the two crystals would react in time, or whether this interface could be grown. Other faces, endings or oxygen contents can give very different values."], "caution": "Some of these results are doubtful; see the notes after them.", "substrate": {"formula": "InPS4", "space_group": "I-4", "lattice_lengths_A": [5.637, 5.637, 9.058], "face": "(100)", "cells_in_the_ending": 1, "outer_planes_before_relaxing": "S₂, InP at 1.3 Å, S₂ at 2.6 Å, S₂ at 2.9 Å (the cut goes through a plane of S₃, and leaves it partly filled, with S₂)", "on_the_relaxed_bare_face": "each element's outermost atom lies at a depth of 0.0 Å for S, 1.2 Å for P and 2.0 Å for In", "hse06_gap_eV": 3.47, "r2scan_rvv10_gap_without_spin_orbit_coupling_eV": 2.81, "spin_orbit_coupling_included": true, "bare_ionisation_energy_eV": 7.36, "bare_electron_affinity_eV": 3.89}, "film": {"formula": "TiSi2", "space_group": "Fddd", "lattice_lengths_A": [4.777, 8.226, 8.508], "face": "(001)", "cells_in_the_ending": 1, "outer_planes_before_relaxing": "TiSi₂, TiSi₂ at 2.1 Å", "on_the_relaxed_bare_face": "each element's outermost atom lies at a depth of 0.0 Å for Si and 0.1 Å for Ti", "note": "The lattice lengths are the unstrained crystal's, and the bare levels the strained film's.", "bare_work_function_eV": 3.77}, "fit": "8 cells of TiSi₂(001) on 3 of InPS₄(100), with [110] along [001], in 153.2 Å² and 270 atoms; the film is strained by +2.4% and −4.8% in the plane and +0.7% along its normal", "values": {"electron_barrier_eV": 1.76, "hole_barrier_eV": 1.7, "work_of_separation_J_per_m2": 1.24, "shortest_distance_across_A": 2.21, "interface_dipole_eV": -1.89}, "standard_errors": {}, "definitions": {"electron_barrier_eV": "The substrate's conduction edge less the Fermi level.", "hole_barrier_eV": "The Fermi level less the substrate's valence edge.", "work_of_separation_J_per_m2": "The energy to part the interface into two relaxed slabs, with the film still strained.", "shortest_distance_across_A": "The shortest distance between an atom of the substrate and one of the film.", "interface_dipole_eV": "How far joining raises the film's levels against the substrate's, from where a common vacuum level puts them."}, "search": ["the learned potential PET-MAD, with D3's dispersion, relaxed 32 placings, and has a work of separation of 1.25 J/m² for this one", "InPS₄ ends, before relaxing and in one cell of its face, in S₂, InP at 1.3 Å, S₂ at 2.6 Å, S₂ at 2.9 Å (the cut goes through a plane of S₃, and leaves it partly filled, with S₂)", "TiSi₂ ends, before relaxing and in one cell of its face, in TiSi₂, TiSi₂ at 2.1 Å"], "other_endings": [], "bonding": "shortest distance across 2.21 Å (Si–S, the film's atom first); contacts within 1.17 times their covalent radii and 0.7 Å of both atoms' shortest: Si–S 6.5 per nm² at 2.21–2.51 Å, Ti–S 5.2 per nm² at 2.51–2.82 Å, Ti–P 0.7 per nm² at 2.58 Å, Ti–In 2.0 per nm² at 2.87–3.12 Å", "structure": {"cell_A": [[0.0, 9.058, 0.0], [-16.912, 0.0, 0.0], [0.0, 0.0, 46.08]], "symbols": "S S In P S S S S In P S S S S In P S S S S In P S S S S In P S S S S In P S S S S In P S S S S In P S S S S In P S S S S In P S S S S In P S S S S In P S S S S In P S S S S In P S S S S In P S S S S In P S S S S In P S S S S In P S S S S In P S S S S In P S S S S In P S S Ti Si Si Ti Si Si Ti Si Si Ti Si Si Ti Si Si Ti Si Si Ti Si Si Ti Si Si Ti Si Si Ti Si Si Ti Si Si Ti Si Si Ti Si Si Ti Si Si Ti Si Si Ti Si Si Ti Si Si Ti Si Si Ti Si Si Ti Si Si Ti Si Si Ti Si Si Ti Si Si Ti Si Si Ti Si Si Ti Si Si Ti Si Si Ti Si Si Ti Si Si Ti Si Si Ti Si Si Ti Si Si Ti Si Si Ti Si Si Ti Si Si Ti Si Si Ti Si Si Ti Si Si Ti Si Si Ti Si Si Ti Si Si Ti Si Si Ti Si Si Ti Si Si Ti Si Si Ti Si Si Ti Si Si Ti Si Si", "substrate_atoms": 126, "positions_from_the_learned_potential_A": [[-7.48, 7.94, 7.11], [-9.93, 5.67, 7.26], [-11.73, 8.21, 9.11], [-8.69, 6.72, 8.27], [-7.2, 5.72, 9.42], [-9.46, 7.91, 9.82], [-10.21, 3.35, 9.92], [-7.04, 1.2, 10.18], [-8.46, 4.53, 11.27], [-11.29, 2.24, 11.26], [-9.94, 1.14, 12.34], [-6.73, 3.34, 12.62], [-7.37, 7.87, 12.74], [-9.8, 5.71, 13.0], [-11.27, 0.0, 14.09], [-8.46, 6.79, 14.09], [-7.11, 5.71, 15.18], [-9.55, 7.87, 15.44], [-10.18, 3.34, 15.56], [-6.99, 1.18, 15.82], [-8.46, 4.53, 16.91], [-11.27, 2.26, 16.91], [-9.93, 1.18, 18.0], [-6.73, 3.34, 18.26], [-7.37, 7.87, 18.38], [-9.8, 5.71, 18.64], [-11.27, 0.0, 19.73], [-8.46, 6.79, 19.73], [-7.11, 5.71, 20.82], [-9.55, 7.87, 21.08], [-10.12, 3.05, 21.23], [-6.92, 1.16, 21.54], [-8.49, 4.45, 22.44], [-11.25, 2.07, 22.63], [-10.2, 0.91, 23.93], [-6.86, 3.31, 23.96], [-7.14, 7.8, 23.88], [-9.71, 5.57, 24.3], [-12.02, 1.0, 25.81], [-8.21, 6.69, 25.1], [-6.94, 5.54, 26.38], [-9.31, 7.86, 26.51], [-1.84, 7.94, 7.11], [-4.3, 5.67, 7.26], [-6.09, 8.21, 9.11], [-3.05, 6.72, 8.27], [-1.56, 5.72, 9.42], [-3.82, 7.91, 9.82], [-4.57, 3.35, 9.92], [-1.4, 1.2, 10.18], [-2.82, 4.53, 11.27], [-5.65, 2.24, 11.26], [-4.31, 1.14, 12.34], [-1.09, 3.34, 12.62], [-1.73, 7.87, 12.74], [-4.17, 5.71, 13.0], [-5.64, 0.0, 14.09], [-2.82, 6.79, 14.09], [-1.47, 5.71, 15.18], [-3.91, 7.87, 15.44], [-4.55, 3.34, 15.56], [-1.35, 1.18, 15.82], [-2.82, 4.53, 16.91], [-5.64, 2.26, 16.91], [-4.29, 1.18, 18.0], [-1.09, 3.34, 18.26], [-1.73, 7.87, 18.38], [-4.17, 5.71, 18.64], [-5.64, 0.0, 19.73], [-2.82, 6.79, 19.73], [-1.47, 5.71, 20.82], [-3.92, 7.89, 21.07], [-4.53, 3.32, 21.41], [-1.36, 1.24, 21.42], [-2.83, 4.68, 22.63], [-5.61, 2.21, 22.73], [-4.56, 1.18, 24.12], [-1.17, 3.33, 23.93], [-1.22, 8.19, 23.96], [-3.9, 6.28, 24.14], [-6.68, 0.77, 25.61], [-2.24, 6.95, 25.24], [-3.69, 4.24, 26.75], [-3.47, 8.37, 26.53], [-13.12, 7.94, 7.11], [-15.57, 5.67, 7.26], [-0.46, 8.21, 9.11], [-14.33, 6.72, 8.27], [-12.84, 5.72, 9.42], [-15.1, 7.91, 9.82], [-15.84, 3.35, 9.92], [-12.68, 1.2, 10.18], [-14.09, 4.53, 11.27], [-0.01, 2.24, 11.26], [-15.58, 1.14, 12.34], [-12.37, 3.34, 12.62], [-13.0, 7.87, 12.74], [-15.44, 5.71, 13.0], [0.0, 0.0, 14.09], [-14.09, 6.79, 14.09], [-12.74, 5.71, 15.18], [-15.18, 7.87, 15.44], [-15.82, 3.34, 15.56], [-12.62, 1.18, 15.82], [-14.09, 4.53, 16.91], [0.0, 2.26, 16.91], [-15.56, 1.18, 18.0], [-12.37, 3.34, 18.26], [-13.0, 7.87, 18.38], [-15.44, 5.71, 18.64], [0.0, 0.0, 19.73], [-14.09, 6.79, 19.73], [-12.74, 5.71, 20.82], [-15.19, 7.87, 21.08], [-15.97, 3.47, 21.1], [-12.64, 1.07, 21.53], [-14.05, 4.32, 22.36], [-0.04, 2.35, 22.51], [-15.5, 1.41, 23.57], [-12.3, 3.35, 23.85], [-13.45, 8.15, 24.52], [-15.41, 5.44, 24.11], [-16.79, 0.55, 25.58], [-14.28, 6.54, 25.37], [-12.8, 5.42, 26.41], [-16.02, 6.74, 26.74], [-7.94, 6.73, 38.94], [-9.51, 4.48, 38.97], [-10.6, 6.72, 38.97], [-7.94, 4.47, 36.91], [-10.75, 4.44, 36.83], [-9.36, 6.76, 36.83], [-10.06, 5.6, 34.69], [-11.51, 7.88, 34.73], [-8.6, 3.32, 34.73], [-10.05, 7.87, 32.65], [-8.6, 5.58, 32.58], [-11.5, 5.61, 32.6], [-7.93, 6.72, 30.35], [-9.38, 4.49, 30.47], [-10.76, 6.73, 30.54], [-12.21, 6.75, 28.45], [-10.6, 4.37, 28.31], [-9.56, 6.59, 28.35], [-16.4, 6.73, 38.94], [-1.05, 4.48, 38.97], [-2.15, 6.72, 38.97], [-16.4, 4.47, 36.91], [-2.3, 4.44, 36.83], [-0.91, 6.76, 36.83], [-1.6, 5.6, 34.69], [-3.06, 7.88, 34.73], [-0.14, 3.32, 34.73], [-1.6, 7.86, 32.67], [-0.16, 5.57, 32.63], [-3.05, 5.61, 32.64], [-16.42, 6.73, 30.51], [-0.88, 4.49, 30.56], [-2.32, 6.7, 30.56], [-3.73, 6.67, 28.41], [-2.17, 4.44, 28.37], [-1.11, 6.73, 28.49], [-3.72, 9.0, 38.94], [-5.28, 6.74, 38.97], [-6.38, 8.99, 38.97], [-3.71, 6.73, 36.91], [-6.52, 6.71, 36.83], [-5.13, 9.02, 36.83], [-5.83, 7.86, 34.69], [-7.28, 1.09, 34.73], [-4.37, 5.58, 34.73], [-5.83, 1.06, 32.65], [-4.38, 7.84, 32.6], [-7.29, 7.88, 32.58], [-3.7, 9.0, 30.43], [-5.16, 6.76, 30.52], [-6.54, 8.97, 30.47], [-7.91, 0.02, 28.22], [-6.39, 6.75, 28.25], [-5.24, 8.99, 28.38], [-7.94, 2.2, 38.94], [-9.51, 9.01, 38.97], [-10.6, 2.19, 38.97], [-7.94, 9.0, 36.91], [-10.75, 8.97, 36.83], [-9.36, 2.23, 36.83], [-10.06, 1.07, 34.69], [-11.51, 3.35, 34.73], [-8.6, 7.84, 34.73], [-10.05, 3.34, 32.64], [-8.6, 1.05, 32.6], [-11.49, 1.11, 32.61], [-7.93, 2.21, 30.44], [-9.31, 9.01, 30.47], [-10.73, 2.17, 30.48], [-12.19, 2.19, 28.37], [-10.71, 9.05, 28.49], [-9.47, 2.2, 28.34], [-12.17, 9.0, 38.94], [-13.74, 6.74, 38.97], [-14.83, 8.99, 38.97], [-12.17, 6.73, 36.91], [-14.98, 6.71, 36.83], [-13.59, 9.02, 36.83], [-14.28, 7.86, 34.69], [-15.74, 1.09, 34.73], [-12.83, 5.58, 34.73], [-14.28, 1.08, 32.64], [-12.83, 7.86, 32.65], [-15.73, 7.89, 32.62], [-12.2, 9.01, 30.49], [-13.53, 6.76, 30.64], [-15.01, 8.97, 30.48], [-16.43, 8.92, 28.29], [-14.81, 6.77, 28.6], [-13.71, 9.02, 28.39], [-16.4, 2.2, 38.94], [-1.05, 9.01, 38.97], [-2.15, 2.19, 38.97], [-16.4, 9.0, 36.91], [-2.3, 8.97, 36.83], [-0.91, 2.23, 36.83], [-1.6, 1.07, 34.69], [-3.06, 3.35, 34.73], [-0.14, 7.84, 34.73], [-1.6, 3.32, 32.66], [-0.15, 1.05, 32.59], [-3.05, 1.08, 32.6], [-16.41, 2.2, 30.42], [-0.89, 9.01, 30.51], [-2.25, 2.16, 30.49], [-3.69, 2.2, 28.38], [-2.19, 8.99, 28.28], [-1.0, 2.23, 28.33], [-3.72, 4.47, 38.94], [-5.28, 2.21, 38.97], [-6.38, 4.46, 38.97], [-3.71, 2.2, 36.91], [-6.52, 2.18, 36.83], [-5.13, 4.49, 36.83], [-5.83, 3.33, 34.69], [-7.28, 5.62, 34.73], [-4.37, 1.05, 34.73], [-5.83, 5.6, 32.66], [-4.38, 3.3, 32.62], [-7.28, 3.35, 32.61], [-3.7, 4.46, 30.5], [-5.13, 2.22, 30.51], [-6.54, 4.43, 30.56], [-7.9, 4.43, 28.37], [-6.35, 2.23, 28.35], [-5.19, 4.42, 28.45], [-12.17, 4.47, 38.94], [-13.74, 2.21, 38.97], [-14.83, 4.46, 38.97], [-12.17, 2.2, 36.91], [-14.98, 2.18, 36.83], [-13.59, 4.49, 36.83], [-14.28, 3.33, 34.69], [-15.74, 5.62, 34.73], [-12.83, 1.05, 34.73], [-14.29, 5.59, 32.68], [-12.83, 3.32, 32.58], [-15.74, 3.34, 32.6], [-12.18, 4.48, 30.39], [-13.64, 2.24, 30.47], [-15.01, 4.45, 30.53], [-16.41, 4.56, 28.38], [-14.9, 2.19, 28.3], [-13.75, 4.44, 28.27]], "relaxed_positions_A": [[-7.48, 7.94, 7.11], [-9.93, 5.67, 7.26], [-11.73, 8.21, 9.11], [-8.69, 6.72, 8.27], [-7.2, 5.72, 9.42], [-9.46, 7.91, 9.82], [-10.21, 3.35, 9.92], [-7.04, 1.2, 10.18], [-8.46, 4.53, 11.27], [-11.29, 2.24, 11.26], [-9.94, 1.14, 12.34], [-6.73, 3.34, 12.62], [-7.37, 7.87, 12.74], [-9.8, 5.71, 13.0], [-11.27, 0.0, 14.09], [-8.46, 6.79, 14.09], [-7.11, 5.71, 15.18], [-9.55, 7.87, 15.44], [-10.18, 3.34, 15.56], [-6.99, 1.18, 15.82], [-8.46, 4.53, 16.91], [-11.27, 2.26, 16.91], [-9.93, 1.18, 18.0], [-6.73, 3.34, 18.26], [-7.37, 7.87, 18.38], [-9.8, 5.71, 18.64], [-11.27, 0.0, 19.73], [-8.46, 6.79, 19.73], [-7.11, 5.71, 20.82], [-9.55, 7.86, 21.08], [-10.09, 3.04, 21.13], [-6.96, 1.22, 21.45], [-8.49, 4.41, 22.42], [-11.2, 2.02, 22.52], [-10.15, 0.83, 23.8], [-6.82, 3.32, 23.91], [-7.14, 7.71, 23.77], [-9.77, 5.53, 24.25], [-12.0, 1.07, 25.66], [-8.24, 6.64, 25.02], [-6.99, 5.52, 26.37], [-9.35, 7.82, 26.46], [-1.84, 7.94, 7.11], [-4.3, 5.67, 7.26], [-6.09, 8.21, 9.11], [-3.05, 6.72, 8.27], [-1.56, 5.72, 9.42], [-3.82, 7.91, 9.82], [-4.57, 3.35, 9.92], [-1.4, 1.2, 10.18], [-2.82, 4.53, 11.27], [-5.65, 2.24, 11.26], [-4.31, 1.14, 12.34], [-1.09, 3.34, 12.62], [-1.73, 7.87, 12.74], [-4.17, 5.71, 13.0], [-5.64, 0.0, 14.09], [-2.82, 6.79, 14.09], [-1.47, 5.71, 15.18], [-3.91, 7.87, 15.44], [-4.55, 3.34, 15.56], [-1.35, 1.18, 15.82], [-2.82, 4.53, 16.91], [-5.64, 2.26, 16.91], [-4.29, 1.18, 18.0], [-1.09, 3.34, 18.26], [-1.73, 7.87, 18.38], [-4.17, 5.71, 18.64], [-5.64, 0.0, 19.73], [-2.82, 6.79, 19.73], [-1.47, 5.71, 20.82], [-3.9, 7.91, 21.07], [-4.52, 3.35, 21.33], [-1.3, 1.41, 21.38], [-2.86, 4.69, 22.63], [-5.61, 2.22, 22.63], [-4.53, 1.11, 23.93], [-1.15, 3.46, 23.97], [-1.29, 8.18, 23.92], [-3.99, 6.28, 24.13], [-6.66, 0.66, 25.5], [-2.36, 7.03, 25.2], [-3.76, 3.95, 26.66], [-3.67, 8.51, 26.57], [-13.12, 7.94, 7.11], [-15.57, 5.67, 7.26], [-0.46, 8.21, 9.11], [-14.33, 6.72, 8.27], [-12.84, 5.72, 9.42], [-15.1, 7.91, 9.82], [-15.84, 3.35, 9.92], [-12.68, 1.2, 10.18], [-14.09, 4.53, 11.27], [-0.01, 2.24, 11.26], [-15.58, 1.14, 12.34], [-12.37, 3.34, 12.62], [-13.0, 7.87, 12.74], [-15.44, 5.71, 13.0], [0.0, 0.0, 14.09], [-14.09, 6.79, 14.09], [-12.74, 5.71, 15.18], [-15.18, 7.87, 15.44], [-15.82, 3.34, 15.56], [-12.62, 1.18, 15.82], [-14.09, 4.53, 16.91], [0.0, 2.26, 16.91], [-15.56, 1.18, 18.0], [-12.37, 3.34, 18.26], [-13.0, 7.87, 18.38], [-15.44, 5.71, 18.64], [0.0, 0.0, 19.73], [-14.09, 6.79, 19.73], [-12.74, 5.71, 20.82], [-15.2, 7.85, 21.1], [-15.9, 3.74, 21.23], [-12.66, 1.07, 21.45], [-14.04, 4.6, 22.63], [-0.0, 2.52, 22.52], [-15.48, 1.55, 23.55], [-12.21, 3.27, 23.79], [-13.85, 8.47, 24.81], [-14.57, 5.34, 24.94], [-16.54, 0.35, 25.54], [-13.27, 6.76, 25.78], [-12.23, 4.18, 26.76], [-16.54, 6.59, 26.75], [-8.05, 6.68, 39.0], [-9.61, 4.43, 39.03], [-10.71, 6.67, 39.03], [-8.04, 4.42, 36.97], [-10.86, 4.39, 36.89], [-9.47, 6.71, 36.89], [-10.16, 5.55, 34.75], [-11.62, 7.83, 34.79], [-8.7, 3.26, 34.8], [-10.16, 7.82, 32.68], [-8.7, 5.55, 32.63], [-11.6, 5.58, 32.65], [-8.04, 6.67, 30.37], [-9.46, 4.44, 30.55], [-10.9, 6.68, 30.51], [-12.36, 6.61, 28.19], [-10.74, 4.37, 28.38], [-9.64, 6.58, 28.32], [-16.5, 6.68, 39.0], [-1.16, 4.43, 39.03], [-2.25, 6.67, 39.03], [-16.5, 4.42, 36.97], [-2.4, 4.39, 36.89], [-1.01, 6.71, 36.89], [-1.7, 5.55, 34.75], [-3.16, 7.83, 34.79], [-0.25, 3.26, 34.8], [-1.7, 7.81, 32.72], [-0.26, 5.53, 32.66], [-3.16, 5.56, 32.67], [-16.5, 6.66, 30.49], [-1.01, 4.42, 30.55], [-2.39, 6.64, 30.59], [-3.79, 6.67, 28.4], [-2.33, 4.39, 28.38], [-1.12, 6.65, 28.45], [-3.82, 8.95, 39.0], [-5.39, 6.69, 39.03], [-6.48, 8.94, 39.03], [-3.82, 6.68, 36.97], [-6.63, 6.66, 36.89], [-5.24, 8.97, 36.89], [-5.93, 7.81, 34.75], [-7.39, 1.04, 34.79], [-4.48, 5.53, 34.8], [-5.94, 1.01, 32.69], [-4.49, 7.79, 32.65], [-7.39, 7.83, 32.63], [-3.79, 8.93, 30.46], [-5.26, 6.7, 30.55], [-6.62, 8.92, 30.51], [-8.01, -0.03, 28.23], [-6.47, 6.69, 28.31], [-5.33, 8.94, 28.41], [-8.05, 2.15, 39.0], [-9.61, 8.96, 39.03], [-10.71, 2.14, 39.03], [-8.04, 8.94, 36.97], [-10.86, 8.92, 36.89], [-9.47, 2.18, 36.89], [-10.16, 1.02, 34.75], [-11.62, 3.3, 34.79], [-8.7, 7.79, 34.8], [-10.16, 3.29, 32.69], [-8.71, 0.99, 32.65], [-11.6, 1.05, 32.66], [-8.04, 2.16, 30.48], [-9.49, 8.96, 30.46], [-10.82, 2.12, 30.51], [-12.3, 2.15, 28.34], [-10.86, 8.95, 28.42], [-9.56, 2.16, 28.39], [-12.28, 8.95, 39.0], [-13.84, 6.69, 39.03], [-14.94, 8.94, 39.03], [-12.27, 6.68, 36.97], [-15.08, 6.66, 36.89], [-13.69, 8.97, 36.89], [-14.39, 7.81, 34.75], [-15.84, 1.04, 34.79], [-12.93, 5.53, 34.8], [-14.39, 1.01, 32.69], [-12.94, 7.78, 32.66], [-15.83, 7.83, 32.66], [-12.3, 8.96, 30.51], [-13.68, 6.71, 30.52], [-15.07, 8.9, 30.53], [-16.53, 8.87, 28.36], [-14.96, 6.66, 28.33], [-13.83, 8.96, 28.41], [-16.5, 2.15, 39.0], [-1.16, 8.96, 39.03], [-2.25, 2.14, 39.03], [-16.5, 8.94, 36.97], [-2.4, 8.92, 36.89], [-1.01, 2.18, 36.89], [-1.7, 1.02, 34.75], [-3.16, 3.3, 34.79], [-0.25, 7.79, 34.8], [-1.7, 3.27, 32.7], [-0.25, 0.98, 32.66], [-3.15, 1.04, 32.65], [-16.51, 2.14, 30.5], [-1.0, 8.95, 30.55], [-2.34, 2.11, 30.51], [-3.81, 2.11, 28.35], [-2.28, 8.92, 28.37], [-1.04, 2.18, 28.39], [-3.82, 4.42, 39.0], [-5.39, 2.16, 39.03], [-6.48, 4.41, 39.03], [-3.82, 2.15, 36.97], [-6.63, 2.13, 36.89], [-5.24, 4.44, 36.89], [-5.93, 3.28, 34.75], [-7.39, 5.57, 34.79], [-4.48, 1.0, 34.8], [-5.93, 5.55, 32.71], [-4.48, 3.25, 32.67], [-7.37, 3.32, 32.65], [-3.8, 4.41, 30.5], [-5.23, 2.16, 30.54], [-6.59, 4.39, 30.55], [-8.02, 4.38, 28.36], [-6.46, 2.16, 28.45], [-5.22, 4.4, 28.41], [-12.28, 4.42, 39.0], [-13.84, 2.16, 39.03], [-14.94, 4.41, 39.03], [-12.27, 2.15, 36.97], [-15.08, 2.13, 36.89], [-13.69, 4.44, 36.89], [-14.39, 3.28, 34.75], [-15.84, 5.57, 34.79], [-12.93, 1.0, 34.8], [-14.38, 5.55, 32.71], [-12.94, 3.26, 32.66], [-15.84, 3.3, 32.66], [-12.28, 4.42, 30.48], [-13.74, 2.18, 30.51], [-15.1, 4.39, 30.57], [-16.5, 4.44, 28.38], [-15.06, 2.12, 28.39], [-13.82, 4.37, 28.44]], "largest_force_eV_per_A": 0.048}, "notes_on_the_results": {"warnings": ["InPS₄'s bare levels, and so the dipole, are those of its partly filled plane, and may be far from a real surface's. So may the line-up, where the crystals hardly bond.", "The joined cell has rearranged, moving an atom of S in InPS₄ by 2.9 Å, and another search could end elsewhere.", "The crystals have begun to react or mix, and the values include that. These atoms have lost at least half of their shortest bonds to their own crystal, and are bonded to the other: 3 S of InPS₄ (from P to Si) and 1 P of InPS₄ (from S to Ti)."]}, "run_times": ["structure search with the learned potential PET-MAD and D3 (270 atoms): 688 s on 16 vCPUs (Intel Xeon).", "r²SCAN+rVV10 potentials and edges of a bulk crystal in our DFT code (6 atoms): 9 s on 16 vCPUs (AMD EPYC).", "HSE06 band edges of a bulk crystal in our DFT code (6 atoms): 31 s on 16 vCPUs (Intel Xeon).", "r²SCAN+rVV10 relaxation of a slab in our DFT code, 3 runs (126 to 270 atoms): 80 to 3,710 s each on 16 vCPUs (Intel Xeon).", "r²SCAN+rVV10 single point of a slab in our DFT code (270 atoms): 385 s on 60 vCPUs (Intel Xeon).", "r²SCAN+rVV10 single point of a slab in our DFT code, 2 runs (126 to 144 atoms): 95 to 310 s each on 16 vCPUs (Intel Xeon)."]}